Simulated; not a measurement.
{"formula": "Ca2Ni2Ag", "space_group": "Immm", "property": "Bader charges", "method": {"name": "r²SCAN, with Bader's analysis of the density", "program": "our DFT code", "known_error": "In our tests on over 100 crystals, our DFT code's and VASP's mean charges of an element differed by 0.01 e in the median, and by about 0.3 e at most, in perchlorates, where our DFT code's match a calculation with all the electrons."}, "notes": ["A Bader charge is not an oxidation state: in a salt it's usually smaller, and in an alloy it also counts how the atoms share the space.", "Our own script averages the atoms' charges, and gives any maximum of the density on a bond between two like atoms of a non-metal or metalloid to those atoms.", "Electrons between the atoms, as in an electride, count as an atom's unless the density has a maximum there."], "structure": {"cell": {"a": 4.328, "b": 5.284, "c": 8.543}, "sites": [["Ca", "4i", 0, 0, 0.2982], ["Ni", "4g", 0, 0.2783, 0], ["Ag", "2b", 0, 0.5, 0.5]], "relaxed_in": "r²SCAN", "starting_structure": "a guess, made by putting other elements into another crystal's structure, and relaxing or resizing it with learned potentials"}, "values": {"mean_charges_e": {"Ca": 1.3, "Ni": -0.86, "Ag": -0.89}, "mean_basin_volumes_Å3": {"Ca": 14.3, "Ni": 21.4, "Ag": 26.3}}, "ground_state": {"method": "r²SCAN", "program": "our DFT code", "energy_above_hull_meV_per_atom": 76, "magnetic_order": "none"}, "run_times": {"this_property": ["Our DFT code, r²SCAN single point with Bader charges (5 atoms, 864 k-points): 32 s on 4 vCPUs (Intel Xeon)."]}}